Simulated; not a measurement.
{"formula": "LiSr2Co2N3", "space_group": "C2/c", "property": "orbital make-up of the electronic states", "method": {"name": "r²SCAN, with Löwdin's projections of the states", "program": "our DFT code", "known_error": "In our tests on 61 crystals, our DFT code and VASP agreed within 0.05 eV on a centre and 1 point on a share nine times in ten, but another choice of orbitals often changes a share by 10 to 60% of itself, and typically moves a centre by 0.1 eV, or by 0.3 for an early metal's d and 0.7 for a metal's p."}, "notes": ["Our DFT code projects the states on free atoms' orbitals, made orthogonal by Löwdin's method, and our own script averages over energy, so counts and shares are approximate.", "A shell's centre is the mean energy of the middle 80% of its filled states, over all its element's atoms, and its marks are the means around their 10% and 90% points. Its count includes its share of the bonds, so a formally empty shell has one too.", "What a shell has below the lowest energy that is counted, as in the 2s bands of N, O and F, is left out, so its count can be short.", "Energies are from the valence-band top, and states are counted down to −12 eV. A shell may have gaps between its marks, so its centre is a mean and needn't be a level. Weight in a distant band can pull a mark far out, and the centre too.", "The shares of the highest filled and the lowest empty state are means over any states that are degenerate with them. Those within 0.3 eV can differ, since a flatter band nearby can outweigh that state.", "The rest of the states lies in shells that aren't named, such as most elements' outer s, or in no orbital, as between the atoms. Most metals' empty p shells aren't projected on, so their neighbours' counts and shares take in part of that weight.", "The empty d shell of Sr is projected on for the shares, and not for the counts.", "The d shell of Sr is wide enough to take in part of the neighbours' states, so its weight in the filled states can be too high.", "The remaining notes are on the crystal's structure and ground state.", "r²SCAN can choose the wrong magnetic order, or give one to a crystal that really has none."], "caution": "The crystal's structure or ground state is in some doubt; see the notes after the results.", "values": {"filled_shells": {"Co 3d": {"electrons_per_atom": 7.5, "centre_eV": -2.69, "lower_mark_eV": -5.1, "upper_mark_eV": -0.6}, "N 2p": {"electrons_per_atom": 4.5, "centre_eV": -3.55, "lower_mark_eV": -5.3, "upper_mark_eV": -1.1}}, "shares_within_0.3_eV_of_the_valence_band_top_percent": {"Co 3d": 64, "N 2p": 27, "Sr 4d": 6, "the rest": 3}, "shares_within_0.3_eV_of_the_conduction_band_bottom_percent": {"Co 3d": 61, "N 2p": 18, "Sr 4d": 13, "the rest": 7}, "shares_of_the_highest_filled_state_percent": {"N 2p": 45, "Co 3d": 42, "Sr 4d": 7, "the rest": 6}, "shares_of_the_lowest_empty_state_percent": {"Co 3d": 55, "N 2p": 19, "Sr 4d": 15, "the rest": 11}}, "structure": {"cell": {"a": 6.429, "b": 11.218, "c": 6.564, "beta": 93.79}, "sites": [["Li", "4e", 0, 0.1841, 0.25], ["Sr", "8f", 0.2471, 0.0673, 0.9025], ["Co", "8f", 0.1288, 0.2895, 0.6106], ["N", "4e", 0, 0.5931, 0.25], ["N", "8f", 0.1336, 0.1368, 0.5183]], "relaxed_in": "r²SCAN", "starting_structure": "a guess, made by putting other elements into another crystal's structure, and relaxing or resizing it with learned potentials"}, "ground_state": {"method": "r²SCAN", "program": "our DFT code", "energy_above_hull_meV_per_atom": 0, "magnetic_order": "antiferromagnetic"}, "notes_on_the_results": {"notes": ["The remaining notes are on the crystal's structure and ground state.", "Without a U, the gap in r²SCAN of a compound with moments on an open d shell can be several times too narrow."]}, "run_times": {"this_property": ["Our DFT code, r²SCAN single point with density of states, 2 runs (16 atoms, 180 k-points, 900-point k-mesh for the density of states, spin-polarised): 2.4 to 3.7 min each on 16 vCPUs.", "Of these, the runs added for the analysis of the shells (methods run: r²SCAN) used 59 vCPU-minutes.", "Of these, the runs added for the analysis of the band edges (methods run: r²SCAN) used 38 vCPU-minutes.", "A calculation may also rest on runs that weren't added for it."]}}